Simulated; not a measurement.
{"series": "Ordered monolayers: R–SO₃H → RSO₃* + H*; bare β-Ga₂O₃(010); 2.91 molecules per nm²", "what_changes": "the tail", "about": "These values are gathered from the members' own records, and the series may have further members that aren't given here. A pair of members is compared in the methods that have both. The methods disagree on it if two put it in opposite orders, each by more than any stated margin, and it's otherwise too close to tell if one is within that margin. Signs are counted likewise. A percentage is null where the mean size is within the margin. Agreement between methods doesn't show that they're right.", "quantities": [{"quantity": "the energy of the equation, per molecule, in eV", "members": [{"member": "R = butyl", "rev-vdW-DF2": -3.18, "r²SCAN+rVV10": -3.56, "optB88-vdW": -3.46, "BEEF-vdW": -2.77}, {"member": "R = phenyl", "rev-vdW-DF2": -3.08, "r²SCAN+rVV10": -3.49, "optB88-vdW": -3.37, "BEEF-vdW": -2.68}, {"member": "R = octyl", "rev-vdW-DF2": -3.45, "r²SCAN+rVV10": -3.83, "optB88-vdW": -3.86, "BEEF-vdW": -3.05}, {"member": "R = 1H,1H,2H,2H-perfluorodecyl", "rev-vdW-DF2": -3.47, "r²SCAN+rVV10": -4.02, "optB88-vdW": -4.07, "BEEF-vdW": -3.27}, {"member": "R = dodecyl", "rev-vdW-DF2": -3.77, "r²SCAN+rVV10": -4.13, "optB88-vdW": -4.31, "BEEF-vdW": -3.33}, {"member": "R = octadecyl", "rev-vdW-DF2": -4.28, "r²SCAN+rVV10": -4.63, "optB88-vdW": -5.02, "BEEF-vdW": -3.77}], "agreement": {"margin": 0.1, "r²SCAN+rVV10 against rev-vdW-DF2": {"on_each_member's_sign": {"agree": 6, "disagree": 0}, "on_each_pair's_order": {"agree": 13, "disagree": 0, "too_close_to_tell": 2}, "mean_difference": -0.405, "mean_absolute_difference_as_percent_of_the_mean_size": 11.4, "mean_absolute_difference_in_changes_between_members_as_percent_of_their_mean_size": 14.8}, "optB88-vdW against rev-vdW-DF2": {"on_each_member's_sign": {"agree": 6, "disagree": 0}, "on_each_pair's_order": {"agree": 13, "disagree": 0, "too_close_to_tell": 2}, "mean_difference": -0.477, "mean_absolute_difference_as_percent_of_the_mean_size": 13.5, "mean_absolute_difference_in_changes_between_members_as_percent_of_their_mean_size": 43.1}, "BEEF-vdW against rev-vdW-DF2": {"on_each_member's_sign": {"agree": 6, "disagree": 0}, "on_each_pair's_order": {"agree": 12, "disagree": 0, "too_close_to_tell": 3}, "mean_difference": 0.393, "mean_absolute_difference_as_percent_of_the_mean_size": 11.1, "mean_absolute_difference_in_changes_between_members_as_percent_of_their_mean_size": 21.6}}}, {"quantity": "the change of work function, in eV"}]}